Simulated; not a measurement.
{"material": "amorphous Al₇₀Ta₂₄Si₆ oxide", "family": "silicate, aluminate and oxynitride glasses", "design": {"Al": 70, "Mg": 0, "Sr": 0, "La": 0, "Y": 0, "Sc": 0, "Ta": 24, "Ti": 0, "nitrogen": 0}, "nominal_atomic_percent": {"Al": 25.27, "Ta": 8.66, "Si": 2.17, "O": 63.9}, "method": "One small cell of this glass, which a learned potential quenched from the melt. r²SCAN in the DFT code relaxed the atoms without spin, in a cell whose volume the potential had set, and HSE06 was run on the result. A gap lies between a cell's highest filled and lowest empty levels at Γ, so tail and defect states count. The formation energy is from the elements' crystals and O₂ and N₂ molecules, with no correction. The quench is many orders of magnitude faster than any real melt's, and the glass has no hydrogen or pores, so a deposited film may be denser or lighter. This composition may crystallise or unmix when it is really melted.", "check_against_measurements": "None of these values has been checked against measurements.", "atoms_in_the_cell": {"Al": 21, "O": 53, "Si": 2, "Ta": 7}, "shows_crystalline_order": false, "formation_energy_ev_per_atom": -3.063, "r2scan_gap_ev": 3.916, "hse06_gap_ev": 5.095, "relaxation": {"converged": true, "steps": 8, "energy_change_ev": -0.172, "largest_force_left_ev_per_angstrom": 0.021}, "structure_from_the_learned_potential": {"cubic_cell_side_angstrom": 10.161, "positions_angstrom": {"Al": [[5.681, 3.392, 0.85], [6.932, 8.812, 3.033], [7.316, 6.23, 1.045], [4.997, 3.276, 8.059], [9.32, 0.859, 3.441], [5.776, 8.7, 0.285], [2.581, 6.375, 3.618], [9.307, 3.614, 7.511], [5.287, 0.939, 6.378], [6.604, 4.197, 6.057], [10.138, 9.365, 8.377], [9.493, 6.694, 2.596], [8.584, 3.471, 4.35], [8.945, 9.788, 1.02], [1.421, 1.792, 1.35], [5.847, 6.438, 8.287], [0.143, 8.66, 5.477], [3.847, 8.411, 2.525], [3.106, 5.33, 1.141], [0.932, 8.996, 2.545], [8.352, 0.84, 6.496]], "O": [[9.127, 4.921, 3.183], [7.103, 9.816, 0.128], [5.478, 8.814, 2.031], [7.121, 7.389, 7.488], [9.261, 0.194, 9.5], [8.183, 2.343, 0.399], [0.192, 0.572, 1.794], [6.241, 7.014, 10.014], [9.073, 2.551, 2.87], [8.599, 2.041, 7.803], [5.813, 2.718, 6.582], [3.714, 7.885, 4.214], [5.527, 1.044, 4.604], [9.162, 4.618, 8.933], [2.226, 2.077, 2.834], [0.229, 9.692, 4.08], [6.34, 5.798, 5.297], [8.777, 1.608, 5.011], [2.529, 9.367, 2.067], [0.566, 3.285, 0.859], [5.656, 2.285, 2.179], [1.671, 8.315, 6.206], [4.225, 3.328, 4.143], [4.342, 7.018, 7.558], [1.769, 5.834, 0.13], [6.708, 8.697, 4.757], [9.148, 5.881, 0.908], [1.064, 5.856, 7.551], [8.458, 4.183, 6.053], [9.455, 9.624, 6.745], [4.267, 9.56, 6.441], [3.58, 6.747, 2.055], [6.79, 3.435, 4.295], [4.11, 1.55, 7.761], [1.754, 3.542, 4.954], [6.115, 4.767, 7.851], [0.808, 3.251, 7.295], [5.878, 2.439, 9.461], [3.496, 4.103, 7.667], [6.811, 0.426, 7.348], [1.0, 7.166, 3.258], [2.588, 1.478, 0.096], [9.847, 7.753, 8.913], [4.332, 4.375, 0.434], [2.475, 4.728, 2.769], [7.61, 7.204, 2.513], [9.755, 8.293, 1.572], [8.034, 10.083, 2.6], [7.037, 4.521, 1.149], [1.662, 9.758, 8.394], [4.407, 9.283, 9.6], [9.199, 7.313, 5.147], [2.749, 5.943, 5.368]], "Si": [[2.681, 3.342, 3.659], [5.564, 2.436, 3.781]], "Ta": [[2.054, 4.496, 6.631], [7.392, 7.252, 5.679], [3.217, 0.388, 8.94], [7.459, 1.243, 9.207], [9.032, 3.789, 1.384], [3.468, 7.907, 6.135], [0.24, 6.043, 9.272]]}}, "structure_relaxed_by_dft": {"cubic_cell_side_angstrom": 10.161, "positions_angstrom": {"Al": [[5.668, 3.372, 0.872], [6.921, 8.806, 3.03], [7.316, 6.207, 1.04], [5.017, 3.283, 8.054], [9.322, 0.86, 3.421], [5.762, 8.715, 0.281], [2.575, 6.391, 3.642], [9.346, 3.592, 7.526], [5.261, 0.947, 6.387], [6.625, 4.209, 6.073], [10.147, 9.329, 8.326], [9.493, 6.7, 2.613], [8.574, 3.481, 4.341], [8.949, 9.781, 1.009], [1.452, 1.765, 1.354], [5.837, 6.47, 8.261], [0.133, 8.637, 5.437], [3.831, 8.445, 2.531], [3.106, 5.339, 1.176], [0.938, 8.973, 2.528], [8.327, 0.834, 6.48]], "O": [[9.151, 4.91, 3.172], [7.118, 9.804, 0.137], [5.467, 8.827, 2.028], [7.129, 7.431, 7.492], [9.266, 0.145, 9.466], [8.223, 2.285, 0.395], [0.183, 0.579, 1.783], [6.236, 7.022, 10.016], [9.036, 2.565, 2.853], [8.601, 2.024, 7.802], [5.842, 2.723, 6.589], [3.656, 7.964, 4.237], [5.495, 1.064, 4.62], [9.195, 4.582, 8.965], [2.246, 2.088, 2.83], [0.235, 9.689, 4.055], [6.381, 5.815, 5.309], [8.764, 1.596, 4.993], [2.517, 9.374, 2.015], [0.582, 3.277, 0.881], [5.665, 2.269, 2.197], [1.602, 8.28, 6.27], [4.219, 3.341, 4.132], [4.328, 7.027, 7.541], [1.783, 5.868, 0.157], [6.691, 8.697, 4.756], [9.168, 5.871, 0.922], [1.072, 5.826, 7.574], [8.481, 4.152, 6.064], [9.412, 9.591, 6.707], [4.195, 9.589, 6.477], [3.599, 6.756, 2.095], [6.782, 3.448, 4.307], [4.094, 1.582, 7.759], [1.745, 3.53, 4.963], [6.125, 4.787, 7.862], [0.848, 3.241, 7.313], [5.903, 2.435, 9.461], [3.533, 4.13, 7.642], [6.796, 0.433, 7.359], [1.003, 7.181, 3.247], [2.626, 1.487, 0.091], [9.847, 7.721, 8.896], [4.305, 4.342, 0.484], [2.446, 4.745, 2.787], [7.599, 7.2, 2.495], [9.752, 8.291, 1.568], [8.034, 10.07, 2.598], [7.046, 4.492, 1.111], [1.656, 9.784, 8.377], [4.408, 9.303, 9.589], [9.199, 7.282, 5.1], [2.741, 5.957, 5.379]], "Si": [[2.671, 3.358, 3.66], [5.557, 2.448, 3.791]], "Ta": [[2.083, 4.481, 6.623], [7.408, 7.27, 5.687], [3.212, 0.402, 8.923], [7.477, 1.237, 9.213], [9.053, 3.798, 1.372], [3.415, 7.933, 6.149], [0.277, 6.027, 9.27]]}}, "run_times": ["a learned potential's quench at 7 K/ps in LAMMPS, 4 melts to a run, 4 runs (399 to 402 atoms): 3,178 to 3,744 s each on 4 vCPUs (AMD EPYC).", "a learned potential's quench of 6 small cells in LAMMPS (83 atoms): 284 s on 4 vCPUs (AMD EPYC).", "r²SCAN relaxation, 6 runs (78 to 83 atoms): 42 to 73 s each on 16 vCPUs (Intel Xeon).", "r²SCAN single point, 6 runs (78 to 83 atoms): 8 to 18 s each on 16 vCPUs (Intel Xeon).", "HSE06 single point, 6 runs (78 to 83 atoms): 12 to 40 s each on 16 vCPUs (AMD EPYC, Intel Xeon)."]}